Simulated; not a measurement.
{"series": "Wet etching of Si(OH)₃–NHSiH₃ by HF₂⁻", "what_changes": "the number of explicit waters", "about": "These values are gathered from the members' own records, and the series may have further members that aren't given here. A pair of members is compared in the methods that have both. The methods disagree on it if two put it in opposite orders, each by more than any stated margin, and it's otherwise too close to tell if one is within that margin. Signs are counted likewise. A percentage is null where the mean size is within the margin. Agreement between methods doesn't show that they're right.", "quantities": [{"quantity": "the free-energy barrier at 25 °C, in kJ/mol, as the largest rise from the separate reactants, their complex or an intermediate", "methods_and_checks": ["Each cluster is a free molecule, whose name gives the bond that breaks after a dash, or as atoms 1 and 2 of its SMILES, and one step's rate isn't a film's etch rate. The functionals' values are def2-TZVPD single points by PySCF 2.15.1, in SMD water unless another continuum is named, on B3LYP-D4's structures, which a learned potential proposed, and with B3LYP-D4's vibrations. Any CCSD(T) is Psi4 1.11's DLPNO, with MP2's correction to the basis limit and ωB97M-V's solvation. The separate reactants are the cluster alone, and the etchant with its waters, each at 1 mol/L but for water, which is pure. Every method's barrier is along the path whose top is the lowest found by ωB97M-V, though it may start from a minimum beside that path, and every method's highest free energy is on that same path, which needn't be the lowest by the other methods. These calculations missed their check against measurements. ωB97M-V's barriers are 13 kJ/mol (17%) off on average for molecules in water, and order 49 of 53 clearly different pairs rightly, but its differences are about as far off as the measured ones are large. Against films' etch rates it's 27 kJ/mol (30%) off for Si, Ge and their compounds, and 44 (54%) too low for metals' oxides. It orders only 24 of 35 clear pairs of films rightly, and wrongly makes nitride faster than silica in dilute HF, and Ge slower than Si in H₂O₂.", {"for": ["no further water molecules"], "about": "The continuum alone hydrates a small ion too weakly, so with few waters the separate reactants lie too high, by tens of kJ/mol where there are none, and the levels above them are too low. The barrier can still be much higher, with so little water to carry a proton or hydrate the group that leaves."}], "members": [{"member": "no further water molecules", "note": "Associative.", "ωB97M-V": 41.3, "PBE0-D3(BJ)": 47.2, "r²SCAN-D4": 41.3, "LC-ωPBE-D3(BJ)": 42.2, "CCSD(T)": 42.2, "ωB97M-V in C-PCM": 48.6}, {"member": "2 further water molecules", "note": "Associative.", "ωB97M-V": 63.9, "PBE0-D3(BJ)": 58.6, "r²SCAN-D4": 49.6, "LC-ωPBE-D3(BJ)": 63.3, "CCSD(T)": 72.1, "ωB97M-V in C-PCM": 67.8}, {"member": "3 further water molecules", "note": "Associative.", "ωB97M-V": 66.3, "PBE0-D3(BJ)": 60.8, "r²SCAN-D4": 45.4, "LC-ωPBE-D3(BJ)": 69.0, "CCSD(T)": 76.8, "ωB97M-V in C-PCM": 66.6}, {"member": "4 further water molecules", "note": "Associative.", "ωB97M-V": 57.8, "PBE0-D3(BJ)": 52.7, "r²SCAN-D4": 41.0, "LC-ωPBE-D3(BJ)": 59.8, "ωB97M-V in C-PCM": 56.1}, {"member": "6 further water molecules", "note": "Associative.", "ωB97M-V": 54.4, "PBE0-D3(BJ)": 55.0, "r²SCAN-D4": 46.0, "LC-ωPBE-D3(BJ)": 54.7, "ωB97M-V in C-PCM": 59.6}], "agreement": {"margin": 4.0, "all methods": {"on_each_member's_sign": {"agree": 5, "disagree": 0}, "on_each_pair's_order": {"agree": 4, "disagree": 2, "too_close_to_tell": 4}}, "PBE0-D3(BJ) against ωB97M-V": {"on_each_member's_sign": {"agree": 5, "disagree": 0}, "on_each_pair's_order": {"agree": 7, "disagree": 0, "too_close_to_tell": 3}, "mean_difference": -1.88, "mean_absolute_difference_as_percent_of_the_mean_size": 7.9, "mean_absolute_difference_in_changes_between_members_as_percent_of_their_mean_size": 48.2}, "r²SCAN-D4 against ωB97M-V": {"on_each_member's_sign": {"agree": 5, "disagree": 0}, "on_each_pair's_order": {"agree": 5, "disagree": 0, "too_close_to_tell": 5}, "mean_difference": -12.1, "mean_absolute_difference_as_percent_of_the_mean_size": 21.3, "mean_absolute_difference_in_changes_between_members_as_percent_of_their_mean_size": 84.4}, "LC-ωPBE-D3(BJ) against ωB97M-V": {"on_each_member's_sign": {"agree": 5, "disagree": 0}, "on_each_pair's_order": {"agree": 7, "disagree": 0, "too_close_to_tell": 3}, "mean_difference": 1.06, "mean_absolute_difference_as_percent_of_the_mean_size": 2.3, "mean_absolute_difference_in_changes_between_members_as_percent_of_their_mean_size": 13.9}, "ωB97M-V in C-PCM against ωB97M-V": {"on_each_member's_sign": {"agree": 5, "disagree": 0}, "on_each_pair's_order": {"agree": 8, "disagree": 0, "too_close_to_tell": 2}, "mean_difference": 3.0, "mean_absolute_difference_as_percent_of_the_mean_size": 6.5, "mean_absolute_difference_in_changes_between_members_as_percent_of_their_mean_size": 38.5}, "CCSD(T) against ωB97M-V": {"on_each_member's_sign": {"agree": 3, "disagree": 0}, "on_each_pair's_order": {"agree": 2, "disagree": 0, "too_close_to_tell": 1}, "mean_difference": 6.53, "mean_absolute_difference_as_percent_of_the_mean_size": 11.4, "mean_absolute_difference_in_changes_between_members_as_percent_of_their_mean_size": 38.4}}}, {"quantity": "the path's highest free energy above the separate reactants at 25 °C, in kJ/mol", "methods_and_checks": ["Each cluster is a free molecule, whose name gives the bond that breaks after a dash, or as atoms 1 and 2 of its SMILES, and one step's rate isn't a film's etch rate. The functionals' values are def2-TZVPD single points by PySCF 2.15.1, in SMD water unless another continuum is named, on B3LYP-D4's structures, which a learned potential proposed, and with B3LYP-D4's vibrations. Any CCSD(T) is Psi4 1.11's DLPNO, with MP2's correction to the basis limit and ωB97M-V's solvation. The separate reactants are the cluster alone, and the etchant with its waters, each at 1 mol/L but for water, which is pure. Every method's barrier is along the path whose top is the lowest found by ωB97M-V, though it may start from a minimum beside that path, and every method's highest free energy is on that same path, which needn't be the lowest by the other methods. These calculations missed their check against measurements. ωB97M-V's barriers are 13 kJ/mol (17%) off on average for molecules in water, and order 49 of 53 clearly different pairs rightly, but its differences are about as far off as the measured ones are large. Against films' etch rates it's 27 kJ/mol (30%) off for Si, Ge and their compounds, and 44 (54%) too low for metals' oxides. It orders only 24 of 35 clear pairs of films rightly, and wrongly makes nitride faster than silica in dilute HF, and Ge slower than Si in H₂O₂.", {"for": ["no further water molecules"], "about": "The continuum alone hydrates a small ion too weakly, so with few waters the separate reactants lie too high, by tens of kJ/mol where there are none, and the levels above them are too low. The barrier can still be much higher, with so little water to carry a proton or hydrate the group that leaves."}], "members": [{"member": "no further water molecules", "ωB97M-V": 36.2, "PBE0-D3(BJ)": 41.0, "r²SCAN-D4": 28.9, "LC-ωPBE-D3(BJ)": 42.2, "CCSD(T)": 37.9, "ωB97M-V in C-PCM": 44.2}, {"member": "2 further water molecules", "ωB97M-V": 63.9, "PBE0-D3(BJ)": 58.6, "r²SCAN-D4": 49.6, "LC-ωPBE-D3(BJ)": 63.3, "CCSD(T)": 72.1, "ωB97M-V in C-PCM": 67.8}, {"member": "3 further water molecules", "ωB97M-V": 66.3, "PBE0-D3(BJ)": 60.8, "r²SCAN-D4": 45.4, "LC-ωPBE-D3(BJ)": 69.0, "CCSD(T)": 76.8, "ωB97M-V in C-PCM": 66.6}, {"member": "4 further water molecules", "ωB97M-V": 57.8, "PBE0-D3(BJ)": 52.7, "r²SCAN-D4": 41.0, "LC-ωPBE-D3(BJ)": 59.8, "ωB97M-V in C-PCM": 56.1}, {"member": "6 further water molecules", "ωB97M-V": 54.4, "PBE0-D3(BJ)": 55.0, "r²SCAN-D4": 46.0, "LC-ωPBE-D3(BJ)": 54.7, "ωB97M-V in C-PCM": 59.6}], "agreement": {"margin": 4.0, "all methods": {"on_each_member's_sign": {"agree": 5, "disagree": 0}, "on_each_pair's_order": {"agree": 5, "disagree": 2, "too_close_to_tell": 3}}, "PBE0-D3(BJ) against ωB97M-V": {"on_each_member's_sign": {"agree": 5, "disagree": 0}, "on_each_pair's_order": {"agree": 7, "disagree": 0, "too_close_to_tell": 3}, "mean_difference": -2.1, "mean_absolute_difference_as_percent_of_the_mean_size": 7.6, "mean_absolute_difference_in_changes_between_members_as_percent_of_their_mean_size": 38.0}, "r²SCAN-D4 against ωB97M-V": {"on_each_member's_sign": {"agree": 5, "disagree": 0}, "on_each_pair's_order": {"agree": 6, "disagree": 0, "too_close_to_tell": 4}, "mean_difference": -13.5, "mean_absolute_difference_as_percent_of_the_mean_size": 24.3, "mean_absolute_difference_in_changes_between_members_as_percent_of_their_mean_size": 51.1}, "LC-ωPBE-D3(BJ) against ωB97M-V": {"on_each_member's_sign": {"agree": 5, "disagree": 0}, "on_each_pair's_order": {"agree": 7, "disagree": 0, "too_close_to_tell": 3}, "mean_difference": 2.08, "mean_absolute_difference_as_percent_of_the_mean_size": 4.2, "mean_absolute_difference_in_changes_between_members_as_percent_of_their_mean_size": 22.4}, "ωB97M-V in C-PCM against ωB97M-V": {"on_each_member's_sign": {"agree": 5, "disagree": 0}, "on_each_pair's_order": {"agree": 8, "disagree": 0, "too_close_to_tell": 2}, "mean_difference": 3.14, "mean_absolute_difference_as_percent_of_the_mean_size": 6.9, "mean_absolute_difference_in_changes_between_members_as_percent_of_their_mean_size": 34.9}, "CCSD(T) against ωB97M-V": {"on_each_member's_sign": {"agree": 3, "disagree": 0}, "on_each_pair's_order": {"agree": 2, "disagree": 0, "too_close_to_tell": 1}, "mean_difference": 6.8, "mean_absolute_difference_as_percent_of_the_mean_size": 12.3, "mean_absolute_difference_in_changes_between_members_as_percent_of_their_mean_size": 29.2}}}]}